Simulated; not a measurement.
{"formula": "Ge2PoO6", "space_group": "P-31m", "property": "band gap", "method": {"name": "HSE06, without phonons or spin–orbit coupling, but for the values that name the coupling", "program": "dft", "known_error": "We have no test against measurement on compounds of Po or At, and in our tests on 56 of Tl, Pb or Bi, HSE06 without spin–orbit coupling missed the measured gap by 0.5 eV on average, and was usually too wide."}, "notes": ["HSE06's band edges were sought on its k-mesh, at points where the ground state's bands lie at or near their edges, and where its own levels pointed to a narrower gap. So a place that symmetry doesn't fix is usually taken from those bands, and is only rough.", "The change that spin–orbit coupling makes to the gap is from HSE06 made self-consistent with it.", "In our tests on 16 gaps under 4 eV, HSE06 with the coupling was 0.2 eV narrower than measured on average, and it can be 1 eV narrower in an ionic crystal.", "Coordinates of k are in the reciprocal axes of the conventional cell.", "The remaining notes are on the crystal's structure and ground state.", "Nearly all the compounds of Po from which the hull is built are copies of like elements' compounds, so a missing competing phase is likelier than usual."], "structure": {"cell": {"a": 4.97, "c": 4.761}, "sites": [["Ge", "2c", "1/3", "2/3", 0], ["Po", "1b", 0, 0, 0.5], ["O", "6k", 0.3679, 0, 0.2179]], "relaxed_in": "r²SCAN", "starting_structure": "a guess, made by putting other elements into another crystal's structure, with its cell estimated from like compounds, by learned potentials and a fit to DFT's volumes"}, "values": {"band_gap_eV": 4.0, "gap_type": "indirect", "valence_top_at": "near k = (0.67, −0.33, 0.16)", "conduction_bottom_at": "A", "least_direct_gap_eV": 4.16, "least_direct_gap_at": "near k = (0.64, −0.32, 0.19)", "band_gap_with_spin_orbit_eV": 2.53, "least_direct_gap_with_spin_orbit_eV": 2.66}, "ground_state": {"method": "r²SCAN", "program": "dft", "energy_above_hull_meV_per_atom": 0, "band_gap_eV": 3.33, "band_gap_with_spin_orbit_eV": 1.96, "magnetic_order": "none"}, "run_times": {"this_property": ["HSE06 single point with band energies, 2 runs (9 atoms, 4×4×4 k-mesh): 16 s (bands at 2 k-points) and 21 s (bands at 4 k-points) on 16 vCPUs (Intel Xeon).", "HSE06+SOC single point with band energies (9 atoms, 4×4×4 k-mesh, bands at 2 k-points): 63 s on 16 vCPUs (AMD EPYC).", "Together these used 27 vCPU-minutes."]}}